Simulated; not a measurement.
{"reaction": "Rh(acac) + HCl → RhH(acac)Cl", "what": "Oxidative addition in the gas: the metal inserts into the Cl–H bond of HCl.", "abbreviations": {"acac": "acetylacetonate, C5H7O2"}, "about": "One reaction of two uncharged molecules in the gas. The first is a precursor for atomic layer or chemical vapour deposition, a fragment of one or the product of its earlier exchanges, and the other a co-reactant, etchant, by-product or radical that it may meet. Such reactions run where doses overlap, and are only analogues of those on a surface. The reaction was listed by rule, so the same pair may react faster in another way, and its molecules may never have been made. Each is taken as a monomer, though some, such as BH3 and many of Al's, dimerise. Formulas show which atoms are joined, and no multiple bonds.", "method": {"program": "PySCF 2.15.1, in Gaussian basis sets with density fitting. Elements beyond Kr have scalar-relativistic core potentials, and lighter ones no relativity.", "search": "The learned potential OrbMol-v2 searched each molecule's shapes, conformers and spins. It sought the path from random guesses with the bonds half made, and by drawing the free molecules together, and followed each saddle down on both sides. Isomers of one complex are taken to interconvert freely.", "structures": "The lowest few forms of each molecule and the lowest path's saddles were relaxed in ωB97X-D3(BJ), in def2-TZVP with def2-SVP on C and H. So were that path's intermediates, and the reactants' complex and the deepest one where the potential binds them by over 34 kJ/mol, in one whole spin. That functional also gave the harmonic vibrations (by finite differences), the dipoles, the Mayer bond orders and the Hirshfeld charges, whose free atoms are spherical, spin-restricted Hartree–Fock ones.", "energies": "Single points on those structures in def2-TZVPD, with no counterpoise correction. ωB97M-V is the main method, and each molecule has the spin that is lowest in it. Open shells are unrestricted, and so is a singlet saddle, pair's complex or molecule with a partly filled d shell, where ωB97X-D3(BJ) finds that lower. Those states were tested for stability only in that functional, from which the others start. The d⁰ molecules of Cr, Ru and Os were tested too, unless a doubt says otherwise, but are taken as open shells only where all four functionals prefer that by 8 kJ/mol or more, since exact exchange favours it. Other singlet molecules are restricted and untested. r²SCAN has no exact exchange, and usually puts barriers too low. Spin–orbit coupling is left out, but for the levels of free O, OH and halogen atoms, which are from separate first-order PBE0 runs in our DFT code.", "CCSD(T)": "On restricted Hartree–Fock orbitals with a frozen core, in def2-TZVPP, plus MP2's change on going to def2-QZVPP. It isn't extrapolated to a complete basis. Transition metals' outer s and p shells, and the d shells of Ga to Br and In to I, are correlated in these valence bases with no counterpoise correction, which overbinds their saddles and complexes (by up to 26 kJ/mol, or 39%, in a few tests in MP2).", "thermal_terms": "Ideal gases at 1 bar, of rigid rotors with unscaled harmonic vibrations, each in one conformer. The entropy of modes under about 100 cm⁻¹ is damped by Grimme's formula. All the methods share these terms.", "rates": "Transition-state theory from the free reactants over each saddle, with Eckart's tunnelling. That is in series with their meeting, as hard spheres 5 Å across, and with the products' parting, by detailed balance with such a meeting (or for a single product, with its falling apart at kT/h). They're forward rates, in the limit of high pressure, with any complex in a steady state. An error of 10 kJ/mol changes one eightfold at 300 °C. The shared entropies' error can be tenfold too, and isn't in the spread."}, "known_errors": ["Against measurements on small molecules, ωB97M-V missed three of our five marks. Its reaction enthalpies are off by 7 kJ/mol on average (8%) in 27 cases with no transition metal, which passed, and by 20 (24%) in 14 with one, which missed. Its 16 rates of abstraction are off threefold on average, which passed. Its 12 other rates are off twentyfold, and their changes between like cases by 106%, which missed. The worst are its only two of transition metals: Ti(NMe2)4 with NH3 is ten million times too slow, for no known reason, and Fe(CO)4 with H2, which changes spin, 20,000 times too fast. Its 20 activation energies are off by 7 kJ/mol (42%), which missed. In that order CCSD(T), which lacks that Ti case, is off by 6%, 16%, elevenfold, eightfold and 21%. Four more cases have no calculated rate. Nearly all the rates are of silanes and germanes, and none is of Mo, W, Ru, Rh or Ir, nor of an exchange between centres, a silylation, an addition to an oxo or a transfer of O.", "In 47 random cases with a rate, most of them small, a separate search from other random starts gave one over ten times higher in 1 (2%), by 300,000 times, and over ten times lower in 2.", "DFT refines only the potential's lowest saddle for a stage, unless that fails. "], "molecules": {"Rh(acac)": {"spin": "triplet", "other_spins_over_it_kJ_mol": {"singlet, as one determinant that mixes spins (⟨S²⟩ is 0.48 in ωB97M-V), so the pure spin's gap can be twice this": {"ωB97M-V": 2.5, "PW6B95-D3(BJ)": -4.1, "PBE0-D3(BJ)": 1.7, "r²SCAN-D4": -6.0}}, "charges_e": ["Rh +0.36"], "dipole_D": 0.15, "symmetry_number": 2}, "HCl": {"spin": "singlet", "reacting_bonds": ["Cl–H 1.28 Å, order 0.99"], "charges_e": ["Cl -0.13"], "dipole_D": 1.26, "symmetry_number": 1}, "RhH(acac)Cl": {"spin": "singlet", "reacting_bonds": ["Rh–Cl 2.25 Å, order 0.93", "Rh–H 1.49 Å, order 0.96"], "charges_e": ["Rh +0.46"], "dipole_D": 6.9, "symmetry_number": 1}}, "the_parted_bond_in_the_product": "Cl–H 2.73 Å, order 0.02", "reaction_enthalpy_at_298_K_kJ_mol": {"ωB97M-V": -144.6, "PW6B95-D3(BJ)": -155.1, "PBE0-D3(BJ)": -159.4, "r²SCAN-D4": -206.2, "CCSD(T)": -171.4, "range": "61.6 kJ/mol, 37% of their mean size", "signs": "agree"}, "of_which_zero_point_kJ_mol": 10.5, "reaction_entropy_at_298_K_J_mol_K": -153.4, "ωB97M-V_reaction_free_energy_at_1_bar_kJ_mol": {"100 °C": -87.0, "200 °C": -71.2, "300 °C": -55.4, "400 °C": -39.7}, "paths": [{"whole_spin": "singlet", "tries": 80, "path": "The lowest found. A lower one may exist.", "stages": [{"no_barrier": "On the potential the free reactants can fall together into the product with no barrier. ωB97X-D3(BJ) single points at 21 places on that approach, from +3 to -158 kJ/mol over those molecules in their lowest spins, show none over 4 kJ/mol, though one between two of them wouldn't show, and that functional and basis tend to bind more than ωB97M-V does."}]}, {"whole_spin": "triplet", "tries": 208, "path": "The lowest found. A lower one may exist.", "stages": [{"saddle_between": "the reactants' complex and the product, by descents on the potential, whose saddle is like this one", "imaginary_mode_cm-1": "491i", "enthalpy_over_the_free_reactants_at_298_K_kJ_mol": {"ωB97M-V": -32.9, "PW6B95-D3(BJ)": -41.9, "PBE0-D3(BJ)": -53.6, "r²SCAN-D4": -89.5, "range": "56.6 kJ/mol, 104% of their mean size", "signs": "agree"}, "of_which_zero_point_kJ_mol": -2.3, "entropy_at_298_K_J_mol_K": -129.9, "parting": ["Cl–H 1.57 Å, order 0.47"], "forming": ["Rh–Cl 2.35 Å, order 0.67", "Rh–H 1.63 Å, order 0.54"], "charge_on_the_first_reactants_atoms_e": 0.11, "spin_on_them": 1.97, "structure_Å": "Rh 0.00 0.00 0.00; C -1.71 -3.95 -0.26; H -2.75 -3.64 -0.10; H -1.58 -4.11 -1.35; H -1.53 -4.90 0.27; C -0.78 -2.85 0.18; O -0.97 -1.73 -0.42; C 0.18 -3.12 1.16; H 0.20 -4.13 1.56; C 1.17 -2.23 1.66; C 2.16 -2.75 2.68; H 3.17 -2.66 2.27; H 1.97 -3.80 2.96; H 2.11 -2.12 3.58; O 1.33 -1.02 1.34; Cl 0.80 2.21 0.14; H 0.77 1.08 -0.95"}], "lowest_complexes_found": [{"what": "the reactants' complex", "enthalpy_over_the_free_reactants_at_298_K_kJ_mol": {"ωB97M-V": -56.5, "PW6B95-D3(BJ)": -55.4, "PBE0-D3(BJ)": -57.8, "r²SCAN-D4": -68.3, "range": "12.9 kJ/mol, 22% of their mean size", "signs": "agree"}, "entropy_at_298_K_J_mol_K": -129.2, "parting": ["Cl–H 1.30 Å, order 0.91"], "forming": ["Rh–Cl 2.51 Å, order 0.38", "Rh–H 2.62 Å, order 0.00"], "charge_on_the_first_reactants_atoms_e": -0.11, "spin_on_them": 1.98}]}], "rates": {"whole_spin": "singlet", "no_saddle": "The methods enter only by the reaction's free energy, so their agreement says nothing of the rate's error.", "°C": [100, 200, 300, 400], "log10_rate_constant_cm3_per_molecule_and_s": {"hard spheres": [-9.4, -9.3, -9.3, -9.3]}, "ωB97M-V_log10_chance_per_collision": [0.0, 0.0, 0.0, 0.0], "ωB97M-V_limited_at_300_°C_by": "the reactants' meeting, so this is only a ceiling, and the need to line up can make the real rate far lower"}, "doubts": ["A single product has to lose its energy in collisions, so at a reactor's low pressure the rate can be far lower, or the product may fall apart in another way.", "Some of these results are doubtful; see the notes after them."], "notes_on_the_results": {"doubts": ["Rh(acac) is lower as a singlet in PW6B95-D3(BJ) (4 kJ/mol) and r²SCAN-D4 (6 kJ/mol), but every method's values are for the triplet.", "The rate is the singlet path's, which the reactants in their lowest spins can reach only by a change of spin. That crossing wasn't calculated, and can make it far slower."]}, "run_times": ["search over shapes, conformers and spins, with the learned potential OrbMol-v2, 3 runs (2 to 17 atoms): 10 to 61 s each on 4 vCPUs (AMD EPYC, Intel Xeon).", "ωB97X-D3(BJ) relaxations and vibrations, and single points in four functionals, in PySCF (15 atoms): 2,084 s on 8 vCPUs (AMD EPYC).", "ωB97X-D3(BJ) relaxations and vibrations, and single points in four functionals, in PySCF (2 atoms): 8 s on 4 vCPUs (AMD EPYC).", "ωB97X-D3(BJ) relaxations and vibrations, and single points in four functionals, in PySCF (17 atoms): 2,064 s on 16 vCPUs (AMD EPYC).", "search for a reaction's path, with the learned potential OrbMol-v2, 3 runs (17 atoms): 303 to 526 s each on 16 vCPUs (AMD EPYC).", "ωB97X-D3(BJ) single points along a path, in PySCF (17 atoms): 1,443 s on 8 vCPUs (AMD EPYC).", "ωB97X-D3(BJ) saddle search and vibrations, and single points in four functionals, in PySCF (17 atoms): 2,807 s on 8 vCPUs (AMD EPYC).", "ωB97X-D3(BJ) relaxation of a complex, its vibrations, and single points in four functionals, in PySCF (17 atoms): 4,406 s on 8 vCPUs (AMD EPYC).", "CCSD(T) in a triple-zeta basis, and MP2 in that and a quadruple-zeta one, in PySCF, 2 runs (15 to 17 atoms): 5,861 to 16,687 s each on 32 vCPUs (AMD EPYC).", "CCSD(T) in a triple-zeta basis, and MP2 in that and a quadruple-zeta one, in PySCF (2 atoms): 4 s on 4 vCPUs (AMD EPYC)."]}